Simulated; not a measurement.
{"formula": "GdYO3", "space_group": "Pnma", "property": "orbital make-up of the electronic states", "method": {"name": "r²SCAN, with Löwdin's projections of the states", "program": "our DFT code", "known_error": "In our tests on 61 crystals, our DFT code and VASP agreed within 0.05 eV on a centre and 1 point on a share nine times in ten, but another choice of orbitals often changes a share by 10 to 60% of itself, and typically moves a centre by 0.1 eV, or by 0.3 for an early metal's d and 0.7 for a metal's p."}, "notes": ["Our DFT code projects the states on free atoms' orbitals, made orthogonal by Löwdin's method, and our own script averages over energy, so counts and shares are approximate.", "A shell's centre is the mean energy of the middle 80% of its filled states, over all its element's atoms, and its marks are the means around their 10% and 90% points. Its count includes its share of the bonds, so a formally empty shell has one too.", "What a shell has below the lowest energy that is counted, as in the 2s bands of N, O and F, is left out, so its count can be short.", "r²SCAN puts Gd's filled 4f states about 3 eV too high, and its empty ones too low.", "Energies are from the valence-band top, and states are counted down to −12 eV. A shell may have gaps between its marks, so its centre is a mean and needn't be a level. Weight in a distant band can pull a mark far out, and the centre too.", "The shares of the highest filled and the lowest empty state are means over any states that are degenerate with them. Those within 0.3 eV can differ, since a flatter band nearby can outweigh that state.", "The rest of the states lies in shells that aren't named, such as most elements' outer s, or in no orbital, as between the atoms. At the lowest empty state it is so large that the named shells are a poor description. Most metals' empty p shells aren't projected on, so their neighbours' counts and shares take in part of that weight.", "The d shells of Gd and Y are wide enough to take in part of the neighbours' states, so their weight in the filled states can be too high.", "These states are calculated without spin–orbit coupling, which would split Gd 4f.", "The remaining notes are on the crystal's structure and ground state.", "The gap in r²SCAN is typically 20 to 30% too narrow, by our tests.", "r²SCAN can choose the wrong magnetic order, or give one to a crystal that really has none."], "caution": "The crystal's structure or ground state is in some doubt; see the notes after the results.", "values": {"filled_shells": {"Y 4d": {"electrons_per_atom": 1.2, "centre_eV": -2.14, "lower_mark_eV": -3.1, "upper_mark_eV": -0.9}, "Gd 5d": {"electrons_per_atom": 1.2, "centre_eV": -2.33, "lower_mark_eV": -3.2, "upper_mark_eV": -1.1}, "Gd 4f": {"electrons_per_atom": 7.1, "centre_eV": -1.74, "lower_mark_eV": -2.3, "upper_mark_eV": -0.8}, "O 2p": {"electrons_per_atom": 4.9, "centre_eV": -1.66, "lower_mark_eV": -2.9, "upper_mark_eV": -0.4}}, "shares_within_0.3_eV_of_the_valence_band_top_percent": {"O 2p": 78, "Gd 4f": 17, "Y 4d": 1, "Gd 5d": 1, "the rest": 3}, "shares_within_0.3_eV_of_the_conduction_band_bottom_percent": {"Gd 4f": 40, "Y 4d": 23, "Gd 5d": 16, "O 2p": 5, "the rest": 16}, "shares_of_the_highest_filled_state_percent": {"O 2p": 80, "Gd 4f": 17, "the rest": 3}, "shares_of_the_lowest_empty_state_percent": {"Y 4d": 18, "O 2p": 6, "Gd 5d": 4, "the rest": 72}}, "structure": {"cell": {"a": 5.936, "b": 8.649, "c": 5.686}, "sites": [["Y", "4c", 0.0511, 0.25, 0.4764], ["Gd", "4a", 0, 0, 0], ["O", "4c", 0.4067, 0.25, 0.6604], ["O", "8d", 0.1904, 0.588, 0.6875]], "relaxed_in": "r²SCAN", "starting_structure": "a guess, made by putting other elements into a known structure and scaling its cell"}, "ground_state": {"method": "r²SCAN", "program": "our DFT code", "energy_above_hull_meV_per_atom": 132, "magnetic_order": "antiferromagnetic"}, "notes_on_the_results": {"notes": ["The remaining notes are on the crystal's structure and ground state.", "Another structure of this formula, one built by analogy with a form of GdErO₃, in space group C2, lies 128 meV per atom below the crystal."]}, "run_times": {"this_property": ["Our DFT code, r²SCAN single point with density of states (20 atoms, 75 k-points, 700-point k-mesh for the density of states, spin-polarised): 90 s on 16 vCPUs (AMD EPYC)."]}}